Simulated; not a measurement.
{"material": "Fm-3m Pt(111) on P4₁2₁2 TeO₂(101)", "family": "metals on semiconductors and insulators", "design": {"substrate": "TeO2", "film": "Pt", "fit": 1}, "method": "One abrupt interface between two stoichiometric slabs in vacuum, at 0 K, with the film strained to the substrate. Indices are on the axes of each space group's standard setting. Each crystal was relaxed beforehand in r²SCAN+rVV10 in VASP. The learned potential PET-MAD ranked its faces and endings, and with D3 chose the arrangement, and but for magnetic metals and some other magnets set the film's thinning and inner displacements and each slab's far face, which DFT holds as they are. r²SCAN+rVV10 in our DFT code (PAW, 480 eV, dipole correction) relaxed up to 6 Å on each side of the interface, and the same atoms of each slab alone, for up to three pairs of endings. The values are those of the pair with the highest work of separation less the cost of its two cuts, which is the potential's less what the bare slabs gain in DFT. Band edges are those of the unstrained bulk crystals in HSE06, plus any spin–orbit shift from r²SCAN in VASP, lined up by the atoms' potentials in each slab's middle, and followed to the interface along any field there.", "check_against_measurements": {"summary": "The barriers were compared with published measurements on 249 pairs, whatever face was measured and with a pair's two barriers related by its measured gap, and were 0.45 eV off for electrons and 0.53 for holes (root mean square), with the largest misses on wide gaps. Their differences between two substrates under one metal beat predicting none, though for electrons only narrowly without the gaps of over 5 eV, but those between two metals on one substrate didn't: they were 0.44 eV off against 0.38, though 70% of those measured at 0.2 eV or more had the right sign. The works were compared with those of 62 pairs, mostly from liquid drops on ceramics or glass and then raised by 28% (the median by which the solid metals' calculated surface energies exceed their liquids' measured surface tensions), and were 0.76 J/m² too high on average, most of all on nitrides, SiC and diamond, and their differences were worse than predicting none (1.04 against 0.54 J/m²). The dipole is unchecked. Where two metals' barriers were calculated to differ by 0.65 eV or more, the measured difference was typically a third of that, so a ranking of metals is the calculation's, and may not hold in real contacts. The 25 electron barriers that were calculated at 0.6 eV or less, with 1.5 eV or more for holes, were 0.5 eV too low on average. About a fifth of the library was added after this comparison: most of its magnets, ordered alloys and semimetals, every crystal of over 24 atoms, and those with Pr, Nd or a noble gas. Eleven electron barriers with those metals, seven of them Cr's, were then 0.77 eV off, or 0.43 without Cr on BN, which was 2.2 eV too low. Three more were stopped unfinished.", "properties": {"electron barrier": {"bar": "missed, with an error in a change of substrate of 0.63 eV, against a bar of 0.40 and 1.31 for predicting no change", "least_change_taken_as_resolved": "0.65 eV"}, "hole barrier": {"bar": "missed, with an error in a change of substrate of 0.80 eV, against a bar of 0.40 and 1.71 for predicting no change", "least_change_taken_as_resolved": "0.8 eV"}}, "failed": {"a barrier's change between two metals on one substrate": "an error of 0.44 eV, against a bar of 0.40 and 0.38 for predicting no change", "work of separation": "an error in a change of 1.04 J/m², against a bar of 0.45 and 0.54 for predicting no change"}}, "known_limit": "Against measurements of liquid metals on crystals with a gap, this method's works of separation did worse than predicting no change. They are those of ideal, clean faces, and can be many times the measured ones, above all on diamond, SiC and nitrides.", "warnings": ["Nothing tests how far the two crystals would react in time, or whether this interface could be grown. Other faces, endings or oxygen contents can give very different values."], "substrate": {"formula": "TeO2", "space_group": "P4_12_12", "lattice_lengths_A": [4.776, 4.776, 7.6], "face": "(101)", "cells_in_the_ending": 1, "outer_planes_before_relaxing": "TeO₂, TeO at 0.9 Å, O at 1.2 Å, TeO at 1.7 Å", "on_the_relaxed_bare_face": "each element's outermost atom lies at a depth of 0.0 Å for O and 0.1 Å for Te", "hse06_gap_eV": 4.13, "r2scan_rvv10_gap_without_spin_orbit_coupling_eV": 3.46, "spin_orbit_coupling_included": true, "bare_ionisation_energy_eV": 7.07, "bare_electron_affinity_eV": 2.95}, "film": {"formula": "Pt", "space_group": "Fm-3m", "lattice_lengths_A": [3.935, 3.935, 3.935], "face": "(111)", "cells_in_the_ending": 1, "outer_planes_before_relaxing": "Pt, Pt at 2.3 Å", "note": "The lattice lengths are the unstrained crystal's, and the bare levels the strained film's.", "bare_work_function_eV": 5.87}, "fit": "13 cells of Pt(111) on 2 of TeO₂(101), with [13-4] along [010], in 85.7 Å² and 198 atoms; the film is strained by +3.3% and −4.8% in the plane and +1.0% along its normal", "values": {"electron_barrier_eV": 1.99, "hole_barrier_eV": 2.14, "work_of_separation_J_per_m2": 0.97, "shortest_distance_across_A": 2.09, "interface_dipole_eV": 0.93}, "standard_errors": {}, "definitions": {"electron_barrier_eV": "The substrate's conduction edge less the Fermi level.", "hole_barrier_eV": "The Fermi level less the substrate's valence edge.", "work_of_separation_J_per_m2": "The energy to part the interface into two relaxed slabs, with the film still strained.", "shortest_distance_across_A": "The shortest distance between an atom of the substrate and one of the film.", "interface_dipole_eV": "How far joining raises the film's levels against the substrate's, from where a common vacuum level puts them."}, "search": ["the learned potential PET-MAD, with D3's dispersion, relaxed 32 placings, and has a work of separation of 1.00 J/m² for this one", "TeO₂ ends, before relaxing and in one cell of its face, in TeO₂, TeO at 0.9 Å, O at 1.2 Å, TeO at 1.7 Å"], "other_endings": [], "bonding": "shortest distance across 2.09 Å (Pt–O, the film's atom first); contacts within 1.17 times their covalent radii and 0.7 Å of both atoms' shortest: Pt–O 3.5 per nm² at 2.09–2.21 Å, Pt–Te 5.8 per nm² at 2.56–2.95 Å", "structure": {"cell_A": [[-9.552, 0.0, 0.0], [-4.776, -8.976, 0.0], [0.0, 0.0, 46.08]], "symbols": "Te O O O Te O O Te O O O Te Te O O O Te O O Te O O O Te Te O O O Te O O Te O O O Te Te O O O Te O O Te O O O Te Te O O O Te O O Te O O O Te Te O O O Te O O Te O O O Te Te O O O Te O O Te O O O Te Te O O O Te O O Te O O O Te Te O O O Te O O Te O O O Te Te O O O Te O O Te O O O Te Pt Pt Pt Pt Pt Pt Pt Pt Pt Pt Pt Pt Pt Pt Pt Pt Pt Pt Pt Pt Pt Pt Pt Pt Pt Pt Pt Pt Pt Pt Pt Pt Pt Pt Pt Pt Pt Pt Pt Pt Pt Pt Pt Pt Pt Pt Pt Pt Pt Pt Pt Pt Pt Pt Pt Pt Pt Pt Pt Pt Pt Pt Pt Pt Pt Pt Pt Pt Pt Pt Pt Pt Pt Pt Pt Pt Pt Pt", "substrate_atoms": 120, "positions_from_the_learned_potential_A": [[-4.82, -1.51, 6.87], [-8.83, -3.56, 7.01], [-5.68, -8.74, 6.77], [-5.52, -6.0, 7.27], [-6.88, -7.28, 7.6], [-6.18, -2.27, 7.95], [-8.52, -0.83, 8.36], [-9.38, -4.58, 8.5], [-7.99, -5.85, 8.75], [-7.93, -3.4, 9.64], [-6.44, -7.93, 9.34], [-7.28, -1.66, 9.63], [-4.87, -7.58, 10.78], [-8.89, -1.23, 10.94], [-5.42, -5.79, 10.99], [-5.92, -3.18, 11.5], [-7.05, -4.69, 11.8], [-6.01, -8.47, 12.01], [-8.4, -7.12, 12.43], [-9.44, -1.92, 12.63], [-8.32, -3.41, 12.92], [-7.82, -0.84, 13.44], [-6.51, -5.28, 13.51], [-7.27, -8.02, 13.64], [-4.88, -5.02, 14.84], [-8.9, -7.76, 14.97], [-5.43, -3.23, 15.04], [-5.93, -0.66, 15.56], [-7.05, -2.14, 15.85], [-6.01, -5.93, 16.05], [-8.4, -4.58, 16.47], [-9.44, -8.36, 16.67], [-8.32, -0.87, 16.96], [-7.82, -7.27, 17.48], [-6.51, -2.74, 17.55], [-7.27, -5.48, 17.68], [-4.88, -2.48, 18.88], [-8.9, -5.22, 19.02], [-5.43, -0.69, 19.08], [-5.93, -7.09, 19.6], [-7.05, -8.58, 19.89], [-6.01, -3.39, 20.09], [-8.4, -2.03, 20.51], [-9.47, -5.79, 20.73], [-8.33, -7.28, 21.05], [-7.83, -4.68, 21.53], [-6.52, -0.32, 21.57], [-7.25, -2.89, 21.74], [-4.84, -8.91, 22.93], [-8.81, -2.6, 23.22], [-5.33, -7.08, 22.94], [-5.59, -4.55, 23.79], [-6.91, -5.93, 23.83], [-5.9, -0.88, 24.12], [-8.45, -8.06, 24.33], [-9.34, -3.39, 24.89], [-8.08, -4.78, 25.08], [-7.65, -2.25, 25.73], [-6.36, -6.79, 25.43], [-7.09, -0.33, 25.71], [-9.59, -1.51, 6.87], [-4.05, -3.56, 7.01], [-10.46, -8.74, 6.77], [-10.3, -6.0, 7.27], [-11.65, -7.28, 7.6], [-1.4, -2.27, 7.95], [-3.74, -0.83, 8.36], [-4.61, -4.58, 8.5], [-3.21, -5.85, 8.75], [-3.16, -3.4, 9.64], [-11.22, -7.93, 9.34], [-2.5, -1.66, 9.63], [-9.64, -7.58, 10.78], [-4.12, -1.23, 10.94], [-10.2, -5.79, 10.99], [-10.7, -3.18, 11.5], [-11.83, -4.69, 11.8], [-10.78, -8.47, 12.01], [-13.17, -7.12, 12.43], [-4.67, -1.92, 12.63], [-3.54, -3.41, 12.92], [-3.04, -0.84, 13.44], [-11.28, -5.28, 13.51], [-12.05, -8.02, 13.64], [-9.66, -5.02, 14.84], [-13.67, -7.76, 14.97], [-10.21, -3.23, 15.04], [-1.16, -0.66, 15.56], [-2.28, -2.14, 15.85], [-10.78, -5.93, 16.05], [-3.62, -4.58, 16.47], [-4.67, -8.36, 16.67], [-3.54, -0.87, 16.96], [-12.6, -7.27, 17.48], [-1.73, -2.74, 17.55], [-12.05, -5.48, 17.68], [-9.66, -2.48, 18.88], [-4.12, -5.22, 19.02], [-0.66, -0.69, 19.08], [-10.71, -7.09, 19.6], [-11.83, -8.58, 19.89], [-10.78, -3.39, 20.09], [-3.62, -2.03, 20.51], [-4.65, -5.82, 20.75], [-13.05, -7.31, 21.01], [-3.05, -4.71, 21.6], [-1.77, -0.22, 21.6], [-2.48, -2.91, 21.77], [-9.63, -8.86, 22.86], [-3.84, -2.53, 23.3], [-10.47, -7.16, 22.95], [-10.48, -4.68, 23.75], [-11.8, -6.03, 24.11], [-1.28, -0.61, 24.25], [-13.1, -8.46, 24.44], [-4.5, -3.23, 25.0], [-3.1, -4.48, 25.34], [-3.22, -1.6, 25.87], [-11.15, -6.95, 25.65], [-7.21, -8.68, 25.7], [-3.8, -4.73, 39.31], [-3.44, -3.11, 37.0], [-4.2, -6.34, 34.73], [-3.87, -4.74, 32.45], [-3.53, -3.14, 30.2], [-2.38, -4.25, 27.82], [-4.53, -1.96, 39.31], [-4.18, -0.35, 37.0], [-4.93, -3.58, 34.73], [-4.6, -1.97, 32.46], [-4.25, -0.34, 30.19], [-3.19, -1.68, 27.94], [-10.04, -8.18, 39.31], [-9.69, -6.56, 37.0], [-5.67, -0.82, 34.73], [-10.1, -8.17, 32.47], [-9.76, -6.56, 30.11], [-8.64, -7.65, 27.79], [-6.37, -4.04, 39.31], [-6.02, -2.42, 37.0], [-6.77, -5.65, 34.73], [-6.44, -4.03, 32.44], [-6.08, -2.4, 30.14], [-4.99, -3.67, 27.79], [-7.11, -1.27, 39.31], [-11.53, -8.64, 37.0], [-7.5, -2.89, 34.73], [-7.17, -1.3, 32.47], [-11.59, -8.63, 30.24], [-5.67, -0.71, 27.9], [-12.62, -7.49, 39.31], [-12.26, -5.87, 37.0], [-8.24, -0.12, 34.73], [-12.69, -7.51, 32.49], [-12.33, -5.93, 30.18], [-11.16, -6.81, 27.8], [-8.94, -3.35, 39.31], [-8.59, -1.73, 37.0], [-9.34, -4.96, 34.73], [-9.01, -3.39, 32.42], [-8.66, -1.72, 30.21], [-7.52, -2.83, 27.8], [-9.68, -0.58, 39.31], [-4.55, -7.95, 37.0], [-10.07, -2.2, 34.73], [-9.75, -0.62, 32.49], [-4.64, -7.98, 30.26], [-8.3, -0.0, 27.96], [-5.64, -6.8, 39.31], [-5.28, -5.18, 37.0], [-6.03, -8.41, 34.73], [-5.71, -6.79, 32.49], [-5.35, -5.19, 30.2], [-4.25, -6.32, 27.9], [-1.96, -2.66, 39.31], [-1.61, -1.04, 37.0], [-2.36, -4.27, 34.73], [-2.03, -2.69, 32.48], [-1.7, -1.1, 30.24], [-10.1, -2.18, 27.91], [-7.47, -8.87, 39.31], [-7.12, -7.26, 37.0], [-3.09, -1.51, 34.73], [-7.54, -8.87, 32.47], [-7.2, -7.25, 30.21], [-6.06, -8.45, 28.01], [-8.21, -6.11, 39.31], [-7.85, -4.49, 37.0], [-8.6, -7.72, 34.73], [-8.28, -6.09, 32.42], [-7.91, -4.44, 30.08], [-6.81, -5.64, 27.87], [-10.78, -5.42, 39.31], [-10.42, -3.8, 37.0], [-11.18, -7.03, 34.73], [-10.85, -5.44, 32.45], [-10.51, -3.85, 30.14], [-9.34, -4.85, 27.74]], "relaxed_positions_A": [[-4.82, -1.51, 6.87], [-8.83, -3.56, 7.01], [-5.68, -8.74, 6.77], [-5.52, -6.0, 7.27], [-6.88, -7.28, 7.6], [-6.18, -2.27, 7.95], [-8.52, -0.83, 8.36], [-9.38, -4.58, 8.5], [-7.99, -5.85, 8.75], [-7.93, -3.4, 9.64], [-6.44, -7.93, 9.34], [-7.28, -1.66, 9.63], [-4.87, -7.58, 10.78], [-8.89, -1.23, 10.94], [-5.42, -5.79, 10.99], [-5.92, -3.18, 11.5], [-7.05, -4.69, 11.8], [-6.01, -8.47, 12.01], [-8.4, -7.12, 12.43], [-9.44, -1.92, 12.63], [-8.32, -3.41, 12.92], [-7.82, -0.84, 13.44], [-6.51, -5.28, 13.51], [-7.27, -8.02, 13.64], [-4.88, -5.02, 14.84], [-8.9, -7.76, 14.97], [-5.43, -3.23, 15.04], [-5.93, -0.66, 15.56], [-7.05, -2.14, 15.85], [-6.01, -5.93, 16.05], [-8.4, -4.58, 16.47], [-9.44, -8.36, 16.67], [-8.32, -0.87, 16.96], [-7.82, -7.27, 17.48], [-6.51, -2.74, 17.55], [-7.27, -5.48, 17.68], [-4.88, -2.48, 18.88], [-8.9, -5.22, 19.02], [-5.43, -0.69, 19.08], [-5.93, -7.09, 19.6], [-7.05, -8.58, 19.89], [-6.01, -3.39, 20.09], [-8.4, -2.03, 20.51], [-9.47, -5.8, 20.72], [-8.34, -7.28, 21.04], [-7.82, -4.68, 21.53], [-6.53, -0.31, 21.57], [-7.25, -2.9, 21.72], [-4.87, -8.92, 22.93], [-8.83, -2.63, 23.19], [-5.31, -7.09, 22.96], [-5.57, -4.57, 23.8], [-6.91, -5.94, 23.82], [-5.89, -0.86, 24.14], [-8.44, -8.1, 24.32], [-9.31, -3.4, 24.87], [-8.04, -4.78, 25.05], [-7.62, -2.26, 25.69], [-6.38, -6.81, 25.42], [-7.09, -0.34, 25.69], [-9.59, -1.51, 6.87], [-4.05, -3.56, 7.01], [-10.46, -8.74, 6.77], [-10.3, -6.0, 7.27], [-11.65, -7.28, 7.6], [-1.4, -2.27, 7.95], [-3.74, -0.83, 8.36], [-4.61, -4.58, 8.5], [-3.21, -5.85, 8.75], [-3.16, -3.4, 9.64], [-11.22, -7.93, 9.34], [-2.5, -1.66, 9.63], [-9.64, -7.58, 10.78], [-4.12, -1.23, 10.94], [-10.2, -5.79, 10.99], [-10.7, -3.18, 11.5], [-11.83, -4.69, 11.8], [-10.78, -8.47, 12.01], [-13.17, -7.12, 12.43], [-4.67, -1.92, 12.63], [-3.54, -3.41, 12.92], [-3.04, -0.84, 13.44], [-11.28, -5.28, 13.51], [-12.05, -8.02, 13.64], [-9.66, -5.02, 14.84], [-13.67, -7.76, 14.97], [-10.21, -3.23, 15.04], [-1.16, -0.66, 15.56], [-2.28, -2.14, 15.85], [-10.78, -5.93, 16.05], [-3.62, -4.58, 16.47], [-4.67, -8.36, 16.67], [-3.54, -0.87, 16.96], [-12.6, -7.27, 17.48], [-1.73, -2.74, 17.55], [-12.05, -5.48, 17.68], [-9.66, -2.48, 18.88], [-4.12, -5.22, 19.02], [-0.66, -0.69, 19.08], [-10.71, -7.09, 19.6], [-11.83, -8.58, 19.89], [-10.78, -3.39, 20.09], [-3.62, -2.03, 20.51], [-4.64, -5.82, 20.74], [-13.06, -7.31, 21.0], [-3.04, -4.72, 21.59], [-1.78, -0.22, 21.6], [-2.48, -2.92, 21.75], [-9.64, -8.87, 22.84], [-3.88, -2.58, 23.26], [-10.45, -7.17, 22.93], [-10.45, -4.72, 23.77], [-11.78, -6.05, 24.08], [-1.29, -0.58, 24.29], [-13.09, -8.53, 24.41], [-4.5, -3.25, 24.96], [-3.08, -4.49, 25.29], [-3.22, -1.57, 25.85], [-11.18, -7.01, 25.62], [-7.25, -8.68, 25.71], [-3.85, -4.72, 39.3], [-3.5, -3.11, 36.99], [-4.25, -6.34, 34.72], [-3.89, -4.74, 32.47], [-3.54, -3.16, 30.21], [-2.4, -4.3, 27.84], [-4.59, -1.96, 39.3], [-4.23, -0.35, 36.99], [-4.98, -3.57, 34.72], [-4.61, -1.95, 32.45], [-4.25, -0.33, 30.18], [-3.2, -1.73, 27.94], [-10.1, -8.18, 39.3], [-9.74, -6.56, 36.99], [-5.72, -0.81, 34.72], [-10.12, -8.14, 32.46], [-9.74, -6.55, 30.1], [-8.63, -7.68, 27.77], [-6.42, -4.03, 39.3], [-6.07, -2.42, 36.99], [-6.82, -5.65, 34.72], [-6.46, -4.01, 32.45], [-6.07, -2.39, 30.14], [-5.0, -3.72, 27.83], [-7.16, -1.27, 39.3], [-11.58, -8.63, 36.99], [-7.55, -2.88, 34.72], [-7.18, -1.26, 32.46], [-11.59, -8.6, 30.23], [-5.67, -0.72, 27.89], [-12.67, -7.49, 39.3], [-12.31, -5.87, 36.99], [-8.29, -0.12, 34.72], [-12.71, -7.5, 32.48], [-12.34, -5.92, 30.2], [-11.16, -6.84, 27.81], [-8.99, -3.34, 39.3], [-8.64, -1.73, 36.99], [-9.39, -4.96, 34.72], [-9.03, -3.36, 32.44], [-8.65, -1.72, 30.21], [-7.51, -2.84, 27.81], [-9.73, -0.58, 39.3], [-4.6, -7.94, 36.99], [-10.13, -2.19, 34.72], [-9.77, -0.6, 32.49], [-4.66, -8.0, 30.25], [-8.27, -0.02, 27.94], [-5.69, -6.79, 39.3], [-5.33, -5.18, 36.99], [-6.08, -8.41, 34.72], [-5.74, -6.79, 32.49], [-5.36, -5.2, 30.23], [-4.26, -6.38, 27.93], [-2.01, -2.65, 39.3], [-1.66, -1.04, 36.99], [-2.41, -4.26, 34.72], [-2.05, -2.68, 32.49], [-1.71, -1.13, 30.25], [-10.1, -2.23, 27.95], [-7.52, -8.87, 39.3], [-7.17, -7.25, 36.99], [-3.15, -1.5, 34.72], [-7.56, -8.86, 32.46], [-7.2, -7.25, 30.21], [-6.07, -8.52, 27.98], [-8.26, -6.1, 39.3], [-7.9, -4.49, 36.99], [-8.66, -7.72, 34.72], [-8.3, -6.06, 32.42], [-7.91, -4.43, 30.1], [-6.81, -5.68, 27.91], [-10.83, -5.41, 39.3], [-10.48, -3.8, 36.99], [-11.23, -7.03, 34.72], [-10.87, -5.43, 32.45], [-10.51, -3.86, 30.18], [-9.34, -4.87, 27.75]], "largest_force_eV_per_A": 0.022}, "run_times": ["structure search with the learned potential PET-MAD and D3 (198 atoms): 564 s on 16 vCPUs (AMD EPYC).", "r²SCAN+rVV10 potentials and edges of a bulk crystal in our DFT code (12 atoms): 5 s on 16 vCPUs (AMD EPYC).", "HSE06 band edges of a bulk crystal in our DFT code (12 atoms): 10 s on 16 vCPUs (AMD EPYC).", "r²SCAN+rVV10 relaxation of a slab in our DFT code, 3 runs (78 to 198 atoms): 99 to 765 s each on 16 vCPUs (AMD EPYC).", "r²SCAN+rVV10 single point of a slab in our DFT code (198 atoms): 355 s on 60 vCPUs (Intel Xeon).", "r²SCAN+rVV10 single point of a slab in our DFT code, 2 runs (78 to 120 atoms): 145 to 169 s each on 16 vCPUs (AMD EPYC)."]}